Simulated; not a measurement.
{"formula": "Sr2TiS8O28", "space_group": "P2_1/c", "property": "band gap", "method": {"name": "HSE06, without phonons or spin–orbit coupling, but for the values that name the coupling", "program": "dft", "known_error": "In our tests on 25 oxides of early transition metals to which it gave 2 to 4 eV, HSE06 missed the measured gap, mostly an edge of absorption, by 0.4 eV on average, and was usually too wide."}, "values": {"band_gap_eV": 3.53, "gap_type": "direct", "valence_top_at": "Γ", "conduction_bottom_at": "Γ", "least_direct_gap_eV": 3.53, "band_gap_with_spin_orbit_eV": 3.53}, "structure": {"cell": {"a": 6.975, "b": 13.24, "c": 13.461, "beta": 113.69}, "sites": [["Sr", "4e", 0.354, 0.135, 0.6572], ["Ti", "2a", 0, 0, 0], ["S", "4e", 0.1129, 0.7264, 0.5909], ["S", "4e", 0.1857, 0.5267, 0.8951], ["S", "4e", 0.2775, 0.0864, 0.2357], ["S", "4e", 0.2919, 0.1535, 0.9383], ["O", "4e", 0.0234, 0.6925, 0.0168], ["O", "4e", 0.0367, 0.0409, 0.66], ["O", "4e", 0.0592, 0.193, 0.86], ["O", "4e", 0.0994, 0.0268, 0.1537], ["O", "4e", 0.1295, 0.6328, 0.5316], ["O", "4e", 0.2265, 0.0841, 0.339], ["O", "4e", 0.2607, 0.1909, 0.2058], ["O", "4e", 0.2467, 0.0617, 0.9916], ["O", "4e", 0.2616, 0.0046, 0.5063], ["O", "4e", 0.31, 0.6009, 0.8695], ["O", "4e", 0.2973, 0.7428, 0.6862], ["O", "4e", 0.3801, 0.126, 0.8634], ["O", "4e", 0.3933, 0.2298, 0.0169], ["O", "4e", 0.4726, 0.0368, 0.2568]], "relaxed_in": "r²SCAN", "starting_structure": "a guess, made by putting other elements into another crystal's structure, and relaxing or resizing it with learned potentials"}, "ground_state": {"method": "r²SCAN", "program": "dft", "energy_above_hull_meV_per_atom": 0, "band_gap_eV": 2.25, "magnetic_order": "none"}, "notes_on_the_results": {"notes": ["Spin–orbit coupling doesn't change the gap in r²SCAN on this structure, and so is taken not to change HSE06's."]}, "run_times": {"this_property": ["HSE06 single point with band energies (78 atoms, 4 k-points, bands at 7 k-points): 95 s on 32 vCPUs (Intel Xeon).", "r²SCAN+SOC single point with band energies (78 atoms, 12 k-points, with a search for the band edges over many further k-points): 96 s on 16 vCPUs (Intel Xeon).", "Together these used 76 vCPU-minutes.", "Of these, the runs added for a study of the band edges with spin–orbit coupling (methods run: r²SCAN+SOC) used 26 vCPU-minutes.", "A calculation may also rest on runs that weren't added for it."]}}